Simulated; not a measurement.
{"formula": "Sr6N2Te3", "space_group": "R-3c", "property": "dielectric response", "method": {"name": "r²SCAN perturbation theory for the field, and r²SCAN+rVV10 finite displacements for the vibrations, at 0 K", "program": "dft", "known_error": "In our tests against measurements, in r²SCAN, electronic permittivities of main-group and closed-shell compounds were typically 4% too high (65 crystals), and static ones under 20 were 4% off (85, mostly measured at room temperature)."}, "notes": ["The indices and the reflectance, at normal incidence, hold well below the gap and above the vibrations, and the polarisability is by Clausius and Mossotti's relation. A single permittivity is a mean over directions, and the single index and the reflectance follow from the mean electronic permittivity. The principal indices are listed lowest first, and the birefringence is their spread.", "Tensors have x along a and y in the plane of a and b, and a Born tensor is that of the atom at its site's listed position, with a row for each direction of the field. An element's sites are numbered in the structure's order.", "The listed frequencies are harmonic, at Γ and transverse, with each degenerate set given once. Stability away from Γ wasn't calculated.", "The values leave out spin–orbit coupling.", "The remaining notes are on the crystal's structure and ground state.", "The gap in r²SCAN+rVV10 is typically 20 to 30% too narrow, by our tests."], "values": {"static_permittivity": 13.8, "electronic_permittivity": 5.78, "ionic_permittivity": 8.04, "refractive_index": 2.41, "principal_refractive_indices": [2.384, 2.416, 2.416], "birefringence": 0.032, "reflectance_below_the_gap": 0.17, "electronic_polarisability_Å3_per_formula_unit": 46.8, "static_permittivity_tensor": [[12.9, 0, 0], [0, 12.9, 0], [0, 0, 15.6]], "electronic_permittivity_tensor": [[5.84, 0, 0], [0, 5.84, 0], [0, 0, 5.68]], "born_charges_e": [{"site": "Sr", "mean": 2.34, "tensor": [[2.26, -0.14, 0.03], [-0.14, 2.4, -0.01], [0.03, -0.03, 2.36]]}, {"site": "N1", "mean": -3.29, "tensor": [[-2.87, 0, 0], [0, -2.87, 0], [0, 0, -4.11]]}, {"site": "N2", "mean": -3.72, "tensor": [[-3.62, -0.09, 0], [0.09, -3.62, 0], [0, 0, -3.93]]}, {"site": "Te", "mean": -2.35, "tensor": [[-2.46, 0, 0], [0, -2.55, -0.1], [0, -0.12, -2.05]]}], "infrared_active_frequencies_cm-1": [70, 75, 79, 92, 93, 100, 102, 109, 121, 136, 159, 162, 271, 272, 362, 369, 460], "permittivity_that_each_adds": [0.25, 0.04, 0.06, 0.08, 1.21, 0.72, 0.08, 2.46, 0.0, 0.06, 0.04, 0.0, 0.11, 1.71, 0.16, 1.05, 0.01], "other_optical_frequencies_cm-1": [59, 66, 69, 71, 72, 77, 84, 89, 97, 98, 100, 101, 117, 124, 129, 135, 141, 144, 167, 184, 186, 204, 300, 371, 434], "highest_polar_longitudinal_frequency_cm-1": 463}, "structure": {"cell": {"a": 12.637, "c": 13.842}, "sites": [["Sr", "36f", 0.0253, 0.1638, 0.3807], ["N", "6a", 0, 0, 0.25], ["N", "6b", 0, 0, 0], ["Te", "18e", 0.3799, 0, 0.25]], "relaxed_in": "r²SCAN+rVV10", "starting_structure": "a guess, made by putting other elements into another crystal's structure, and relaxing or resizing it with learned potentials"}, "ground_state": {"method": "r²SCAN+rVV10", "program": "dft", "energy_above_hull_meV_per_atom": 0, "magnetic_order": "none"}, "notes_on_the_results": {"notes": ["Of the 8.04 that the ions add to the mean permittivity, 2.46 comes from the vibration at 109 cm⁻¹ (kinetic energy 65% Te and 34% Sr), 1.71 from that at 272 cm⁻¹ (95% N) and 1.21 from that at 93 cm⁻¹ (52% Sr and 48% Te). The lowest vibration that adds 0.1 or more is at 70 cm⁻¹ (70% Sr and 30% Te), and adds 0.25. The polar vibrations' mean frequency, weighted by what each adds and taken over inverse squares, is 122 cm⁻¹.", "The lowest optical vibration's kinetic energy is 57% Sr and 41% Te, and the highest one's 100% N.", "The structure's symmetry forbids piezoelectricity."]}, "run_times": {"this_property": ["r²SCAN+rVV10 finite-difference Γ-point phonons with their ground state (22 atoms, 32 k-points): 1.8 min on 16 vCPUs (AMD EPYC).", "r²SCAN DFPT permittivity and Born charges with their ground state (22 atoms, 32 k-points, further k-points of its own for the field's response): 31 s on 16 vCPUs (AMD EPYC).", "Together these used 37 vCPU-minutes."]}}